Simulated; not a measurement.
{"series": "Selective deposition: Ru(tmm)(CO)₃ [tricarbonyl(trimethylenemethane)ruthenium] on a layer of each inhibitor on β-Si₃N₄(0001) with 6.0 OH and 6.0 NH per nm²", "what_changes": "the inhibitor", "about": "These values are gathered from the members' own records, and the series may have further members that aren't given here. A pair of members is compared in the methods that have both. The methods disagree on it if two put it in opposite orders, each by more than any stated margin, and it's otherwise too close to tell if one is within that margin. Signs are counted likewise. A percentage is null where the mean size is within the margin. Agreement between methods doesn't show that they're right.", "quantities": [{"quantity": "the whole precursor's adsorption energy on the full layer, in eV", "methods_and_checks": ["Plane-wave PAW DFT on slabs in the DFT code. Learned potentials proposed the structures, r²SCAN+rVV10 converged them, and any other method is a single point on those. Energies have no zero-point terms. Each member has the fastest of its searched reactions, by transition-state theory at 250 °C and 10 Pa, so the sort can change along the series. A product can fall back until its by-product leaves, or until a further step uses it up, which is assumed to take a second. An H atom that splits off an arriving molecule on a metal is assumed not to return. The layer is one packing in a small periodic cell, on an ideal slab, and a missing molecule repeats in every cell. A real layer has a range of gaps, and boundaries and dirt, and can spread aside to make room. A co-reactant can also change it, as by hydrolysing a silane's remaining ligands. So these numbers don't say whether a real film grows. No barrier in a layer has been checked against a measurement. Forty cases on layers were searched again, from another seed and with twice the effort. In r²SCAN+rVV10, 76 bound states moved by 0.06 eV on average (5% of the binding), and three were lower by 0.2 to 0.9 eV. 126 reactions' tops moved by 0.15 eV (13% of their mean distance from the gas's level): 12 were lower by 0.2 to 1.3 eV, and 14 higher by 0.2 to 1.0. So the fastest rate at 250 °C moved over a hundredfold on 17 of 75 faces. Both searches share their potentials and their rules for sites, and can miss the same path. These are calculated steps on ideal slabs, and no forecast of whether or where a film grows, even where the methods agree. A rule that we built on such steps called 22 of 50 published cases of selective deposition rightly (44%), where always saying “no selectivity” gets 25."], "members": [{"member": "SiMe₂(NMe₂)₂ [bis(dimethylamino)dimethylsilane]", "r²SCAN+rVV10": -0.37, "rev-vdW-DF2": -0.35, "optB88-vdW": -0.57, "HSE06-D3(BJ)": -0.46, "ωB97M-V": -0.42}, {"member": "SiMe₃(NMe₂) [(dimethylamino)trimethylsilane]", "r²SCAN+rVV10": -0.45, "rev-vdW-DF2": -0.36, "optB88-vdW": -0.56, "HSE06-D3(BJ)": -0.47, "ωB97M-V": -0.48}], "agreement": {"margin": 0.1, "all methods": {"on_each_member's_sign": {"agree": 2, "disagree": 0}, "on_each_pair's_order": {"agree": 0, "disagree": 0, "too_close_to_tell": 1}}, "rev-vdW-DF2 against r²SCAN+rVV10": {"on_each_member's_sign": {"agree": 2, "disagree": 0}, "on_each_pair's_order": {"agree": 0, "disagree": 0, "too_close_to_tell": 1}, "mean_difference": 0.055, "mean_absolute_difference_as_percent_of_the_mean_size": 13.4, "mean_absolute_difference_in_changes_between_members_as_percent_of_their_mean_size": null}, "optB88-vdW against r²SCAN+rVV10": {"on_each_member's_sign": {"agree": 2, "disagree": 0}, "on_each_pair's_order": {"agree": 0, "disagree": 0, "too_close_to_tell": 1}, "mean_difference": -0.155, "mean_absolute_difference_as_percent_of_the_mean_size": 37.8, "mean_absolute_difference_in_changes_between_members_as_percent_of_their_mean_size": null}, "HSE06-D3(BJ) against r²SCAN+rVV10": {"on_each_member's_sign": {"agree": 2, "disagree": 0}, "on_each_pair's_order": {"agree": 0, "disagree": 0, "too_close_to_tell": 1}, "mean_difference": -0.055, "mean_absolute_difference_as_percent_of_the_mean_size": 13.4, "mean_absolute_difference_in_changes_between_members_as_percent_of_their_mean_size": null}, "ωB97M-V against r²SCAN+rVV10": {"on_each_member's_sign": {"agree": 2, "disagree": 0}, "on_each_pair's_order": {"agree": 0, "disagree": 0, "too_close_to_tell": 1}, "mean_difference": -0.04, "mean_absolute_difference_as_percent_of_the_mean_size": 9.8, "mean_absolute_difference_in_changes_between_members_as_percent_of_their_mean_size": null}}}, {"quantity": "the energy of the fastest reaction's top on the full layer, from the reactants, in eV", "methods_and_checks": ["Plane-wave PAW DFT on slabs in the DFT code. Learned potentials proposed the structures, r²SCAN+rVV10 converged them, and any other method is a single point on those. Energies have no zero-point terms. Each member has the fastest of its searched reactions, by transition-state theory at 250 °C and 10 Pa, so the sort can change along the series. A product can fall back until its by-product leaves, or until a further step uses it up, which is assumed to take a second. An H atom that splits off an arriving molecule on a metal is assumed not to return. The layer is one packing in a small periodic cell, on an ideal slab, and a missing molecule repeats in every cell. A real layer has a range of gaps, and boundaries and dirt, and can spread aside to make room. A co-reactant can also change it, as by hydrolysing a silane's remaining ligands. So these numbers don't say whether a real film grows. No barrier in a layer has been checked against a measurement. Forty cases on layers were searched again, from another seed and with twice the effort. In r²SCAN+rVV10, 76 bound states moved by 0.06 eV on average (5% of the binding), and three were lower by 0.2 to 0.9 eV. 126 reactions' tops moved by 0.15 eV (13% of their mean distance from the gas's level): 12 were lower by 0.2 to 1.3 eV, and 14 higher by 0.2 to 1.0. So the fastest rate at 250 °C moved over a hundredfold on 17 of 75 faces. Both searches share their potentials and their rules for sites, and can miss the same path. These are calculated steps on ideal slabs, and no forecast of whether or where a film grows, even where the methods agree. A rule that we built on such steps called 22 of 50 published cases of selective deposition rightly (44%), where always saying “no selectivity” gets 25."], "members": [{"member": "SiMe₂(NMe₂)₂ [bis(dimethylamino)dimethylsilane]", "note": "[C₄H₁₂NSi]* + Ru(tmm)(CO)₃ → [C₄H₁₂NSi]Ru(tmm)(CO)₂* + CO, where the inhibitor's group is in square brackets.", "r²SCAN+rVV10": 1.52, "rev-vdW-DF2": 1.52, "optB88-vdW": 1.26, "HSE06-D3(BJ)": 1.54, "ωB97M-V": 1.42}, {"member": "SiMe₃(NMe₂) [(dimethylamino)trimethylsilane]", "note": "Ru(tmm)(CO)₃ → Ru(tmm)(CO)₂* + CO.", "r²SCAN+rVV10": 2.49, "rev-vdW-DF2": 2.81, "optB88-vdW": 2.39, "HSE06-D3(BJ)": 2.52, "ωB97M-V": 2.11}], "agreement": {"margin": 0.1, "all methods": {"on_each_member's_sign": {"agree": 2, "disagree": 0}, "on_each_pair's_order": {"agree": 1, "disagree": 0}}, "rev-vdW-DF2 against r²SCAN+rVV10": {"on_each_member's_sign": {"agree": 2, "disagree": 0}, "on_each_pair's_order": {"agree": 1, "disagree": 0}, "mean_difference": 0.16, "mean_absolute_difference_as_percent_of_the_mean_size": 8.0, "mean_absolute_difference_in_changes_between_members_as_percent_of_their_mean_size": 33.0}, "optB88-vdW against r²SCAN+rVV10": {"on_each_member's_sign": {"agree": 2, "disagree": 0}, "on_each_pair's_order": {"agree": 1, "disagree": 0}, "mean_difference": -0.18, "mean_absolute_difference_as_percent_of_the_mean_size": 9.0, "mean_absolute_difference_in_changes_between_members_as_percent_of_their_mean_size": 16.5}, "HSE06-D3(BJ) against r²SCAN+rVV10": {"on_each_member's_sign": {"agree": 2, "disagree": 0}, "on_each_pair's_order": {"agree": 1, "disagree": 0}, "mean_difference": 0.025, "mean_absolute_difference_as_percent_of_the_mean_size": 1.2, "mean_absolute_difference_in_changes_between_members_as_percent_of_their_mean_size": 1.0}, "ωB97M-V against r²SCAN+rVV10": {"on_each_member's_sign": {"agree": 2, "disagree": 0}, "on_each_pair's_order": {"agree": 1, "disagree": 0}, "mean_difference": -0.24, "mean_absolute_difference_as_percent_of_the_mean_size": 12.0, "mean_absolute_difference_in_changes_between_members_as_percent_of_their_mean_size": 28.9}}}, {"quantity": "the whole precursor's adsorption energy on the layer with one molecule missing, in eV", "methods_and_checks": ["Plane-wave PAW DFT on slabs in the DFT code. Learned potentials proposed the structures, r²SCAN+rVV10 converged them, and any other method is a single point on those. Energies have no zero-point terms. Each member has the fastest of its searched reactions, by transition-state theory at 250 °C and 10 Pa, so the sort can change along the series. A product can fall back until its by-product leaves, or until a further step uses it up, which is assumed to take a second. An H atom that splits off an arriving molecule on a metal is assumed not to return. The layer is one packing in a small periodic cell, on an ideal slab, and a missing molecule repeats in every cell. A real layer has a range of gaps, and boundaries and dirt, and can spread aside to make room. A co-reactant can also change it, as by hydrolysing a silane's remaining ligands. So these numbers don't say whether a real film grows. No barrier in a layer has been checked against a measurement. Forty cases on layers were searched again, from another seed and with twice the effort. In r²SCAN+rVV10, 76 bound states moved by 0.06 eV on average (5% of the binding), and three were lower by 0.2 to 0.9 eV. 126 reactions' tops moved by 0.15 eV (13% of their mean distance from the gas's level): 12 were lower by 0.2 to 1.3 eV, and 14 higher by 0.2 to 1.0. So the fastest rate at 250 °C moved over a hundredfold on 17 of 75 faces. Both searches share their potentials and their rules for sites, and can miss the same path. These are calculated steps on ideal slabs, and no forecast of whether or where a film grows, even where the methods agree. A rule that we built on such steps called 22 of 50 published cases of selective deposition rightly (44%), where always saying “no selectivity” gets 25."], "members": [{"member": "SiMe₂(NMe₂)₂ [bis(dimethylamino)dimethylsilane]", "r²SCAN+rVV10": -0.7, "rev-vdW-DF2": -0.65, "optB88-vdW": -0.92, "HSE06-D3(BJ)": -0.8, "ωB97M-V": -0.77}, {"member": "SiMe₃(NMe₂) [(dimethylamino)trimethylsilane]", "r²SCAN+rVV10": -0.7, "rev-vdW-DF2": -0.57, "optB88-vdW": -0.85, "HSE06-D3(BJ)": -0.73, "ωB97M-V": -0.77}], "agreement": {"margin": 0.1, "all methods": {"on_each_member's_sign": {"agree": 2, "disagree": 0}, "on_each_pair's_order": {"agree": 0, "disagree": 0, "too_close_to_tell": 1}}, "rev-vdW-DF2 against r²SCAN+rVV10": {"on_each_member's_sign": {"agree": 2, "disagree": 0}, "on_each_pair's_order": {"agree": 0, "disagree": 0, "too_close_to_tell": 1}, "mean_difference": 0.09, "mean_absolute_difference_as_percent_of_the_mean_size": 12.9, "mean_absolute_difference_in_changes_between_members_as_percent_of_their_mean_size": null}, "optB88-vdW against r²SCAN+rVV10": {"on_each_member's_sign": {"agree": 2, "disagree": 0}, "on_each_pair's_order": {"agree": 0, "disagree": 0, "too_close_to_tell": 1}, "mean_difference": -0.185, "mean_absolute_difference_as_percent_of_the_mean_size": 26.4, "mean_absolute_difference_in_changes_between_members_as_percent_of_their_mean_size": null}, "HSE06-D3(BJ) against r²SCAN+rVV10": {"on_each_member's_sign": {"agree": 2, "disagree": 0}, "on_each_pair's_order": {"agree": 0, "disagree": 0, "too_close_to_tell": 1}, "mean_difference": -0.065, "mean_absolute_difference_as_percent_of_the_mean_size": 9.3, "mean_absolute_difference_in_changes_between_members_as_percent_of_their_mean_size": null}, "ωB97M-V against r²SCAN+rVV10": {"on_each_member's_sign": {"agree": 2, "disagree": 0}, "on_each_pair's_order": {"agree": 0, "disagree": 0, "too_close_to_tell": 1}, "mean_difference": -0.07, "mean_absolute_difference_as_percent_of_the_mean_size": 10.0, "mean_absolute_difference_in_changes_between_members_as_percent_of_their_mean_size": null}}}, {"quantity": "the energy of the fastest reaction's top on the layer with one molecule missing, from the reactants, in eV", "methods_and_checks": ["Plane-wave PAW DFT on slabs in the DFT code. Learned potentials proposed the structures, r²SCAN+rVV10 converged them, and any other method is a single point on those. Energies have no zero-point terms. Each member has the fastest of its searched reactions, by transition-state theory at 250 °C and 10 Pa, so the sort can change along the series. A product can fall back until its by-product leaves, or until a further step uses it up, which is assumed to take a second. An H atom that splits off an arriving molecule on a metal is assumed not to return. The layer is one packing in a small periodic cell, on an ideal slab, and a missing molecule repeats in every cell. A real layer has a range of gaps, and boundaries and dirt, and can spread aside to make room. A co-reactant can also change it, as by hydrolysing a silane's remaining ligands. So these numbers don't say whether a real film grows. No barrier in a layer has been checked against a measurement. Forty cases on layers were searched again, from another seed and with twice the effort. In r²SCAN+rVV10, 76 bound states moved by 0.06 eV on average (5% of the binding), and three were lower by 0.2 to 0.9 eV. 126 reactions' tops moved by 0.15 eV (13% of their mean distance from the gas's level): 12 were lower by 0.2 to 1.3 eV, and 14 higher by 0.2 to 1.0. So the fastest rate at 250 °C moved over a hundredfold on 17 of 75 faces. Both searches share their potentials and their rules for sites, and can miss the same path. These are calculated steps on ideal slabs, and no forecast of whether or where a film grows, even where the methods agree. A rule that we built on such steps called 22 of 50 published cases of selective deposition rightly (44%), where always saying “no selectivity” gets 25."], "members": [{"member": "SiMe₂(NMe₂)₂ [bis(dimethylamino)dimethylsilane]", "note": "Ru(tmm)(CO)₃ → Ru(tmm)(CO)₂* + CO.", "r²SCAN+rVV10": 0.99, "rev-vdW-DF2": 1.08, "optB88-vdW": 0.68, "HSE06-D3(BJ)": 0.97, "ωB97M-V": 0.8}, {"member": "SiMe₃(NMe₂) [(dimethylamino)trimethylsilane]", "note": "O–H* + Ru(tmm)(CO)₃ → O–Ru(CO)₃(tmm·H)*.", "r²SCAN+rVV10": 0.74, "rev-vdW-DF2": 0.77, "optB88-vdW": 0.49, "HSE06-D3(BJ)": 0.73, "ωB97M-V": 0.72}], "agreement": {"margin": 0.1, "all methods": {"on_each_member's_sign": {"agree": 2, "disagree": 0}, "on_each_pair's_order": {"agree": 0, "disagree": 0, "too_close_to_tell": 1}}, "rev-vdW-DF2 against r²SCAN+rVV10": {"on_each_member's_sign": {"agree": 2, "disagree": 0}, "on_each_pair's_order": {"agree": 1, "disagree": 0}, "mean_difference": 0.06, "mean_absolute_difference_as_percent_of_the_mean_size": 6.9, "mean_absolute_difference_in_changes_between_members_as_percent_of_their_mean_size": 24.0}, "optB88-vdW against r²SCAN+rVV10": {"on_each_member's_sign": {"agree": 2, "disagree": 0}, "on_each_pair's_order": {"agree": 1, "disagree": 0}, "mean_difference": -0.28, "mean_absolute_difference_as_percent_of_the_mean_size": 32.4, "mean_absolute_difference_in_changes_between_members_as_percent_of_their_mean_size": 24.0}, "HSE06-D3(BJ) against r²SCAN+rVV10": {"on_each_member's_sign": {"agree": 2, "disagree": 0}, "on_each_pair's_order": {"agree": 1, "disagree": 0}, "mean_difference": -0.015, "mean_absolute_difference_as_percent_of_the_mean_size": 1.7, "mean_absolute_difference_in_changes_between_members_as_percent_of_their_mean_size": 4.0}, "ωB97M-V against r²SCAN+rVV10": {"on_each_member's_sign": {"agree": 2, "disagree": 0}, "on_each_pair's_order": {"agree": 0, "disagree": 0, "too_close_to_tell": 1}, "mean_difference": -0.105, "mean_absolute_difference_as_percent_of_the_mean_size": 12.1, "mean_absolute_difference_in_changes_between_members_as_percent_of_their_mean_size": 68.0}}}]}